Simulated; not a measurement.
{"material": "P2₁3 CoSi(110) on F-43m InP(110)", "family": "metals on semiconductors and insulators", "design": {"substrate": "InP", "film": "CoSi", "fit": 1}, "method": "One abrupt interface between two stoichiometric slabs in vacuum, at 0 K, with the film strained to the substrate. Each crystal was relaxed beforehand in r²SCAN+rVV10 in VASP. The learned potential PET-MAD ranked its faces and endings, and with D3 chose the arrangement, and but for a ferromagnet set the film's thinning and inner displacements and each slab's far face, which DFT holds as they are. r²SCAN+rVV10 in our DFT code (PAW, 480 eV, dipole correction) relaxed up to 6 Å on each side of the interface, and the same atoms of each slab alone, for up to three pairs of endings. The values are those of the pair with the highest work of separation less what its two cuts cost in the potential. Band edges are those of the unstrained bulk crystals in HSE06, plus any spin–orbit shift from r²SCAN in VASP, lined up by the atoms' potentials in each slab's middle, and followed to the interface along any field there.", "check_against_measurements": {"summary": "The barriers were compared with published measurements on 249 pairs, whatever face was measured and with a pair's two barriers related by its measured gap, and were 0.45 eV off for electrons and 0.53 for holes (root mean square), with the largest misses on wide gaps. Their differences between two substrates under one metal beat predicting none, though for electrons only narrowly without the gaps of over 5 eV, but those between two metals on one substrate didn't: they were 0.44 eV off against 0.38, though 70% of those measured at 0.2 eV or more had the right sign. The works were compared with those of 62 pairs, mostly from liquid drops on ceramics or glass and then raised by 28% (the median by which the solid metals' calculated surface energies exceed their liquids' measured surface tensions), and were 0.76 J/m² too high on average, most of all on nitrides, SiC and diamond, and their differences were worse than predicting none (1.04 against 0.54 J/m²). The dipole is unchecked. Where two metals' barriers were calculated to differ by 0.65 eV or more, the measured difference was typically a third of that, so a ranking of metals is the calculation's, and may not hold in real contacts. The 25 electron barriers that were calculated at 0.6 eV or less, with 1.5 eV or more for holes, were 0.5 eV too low on average. About a fifth of the library was added after this comparison: most of its magnets, ordered alloys and semimetals, every crystal of over 24 atoms, and those with Pr, Nd or a noble gas. Eleven electron barriers with those metals, seven of them Cr's, were then 0.77 eV off, or 0.43 without Cr on BN, which was 2.2 eV too low. Three more were stopped unfinished.", "properties": {"electron barrier": {"bar": "missed, with an error in a change of substrate of 0.63 eV, against a bar of 0.40 and 1.31 for predicting no change", "least_change_taken_as_resolved": "0.65 eV"}, "hole barrier": {"bar": "missed, with an error in a change of substrate of 0.80 eV, against a bar of 0.40 and 1.71 for predicting no change", "least_change_taken_as_resolved": "0.8 eV"}}, "failed": {"a barrier's change between two metals on one substrate": "an error of 0.44 eV, against a bar of 0.40 and 0.38 for predicting no change", "work of separation": "an error in a change of 1.04 J/m², against a bar of 0.45 and 0.54 for predicting no change"}}, "known_limit": "Against measurements of liquid metals on crystals with a gap, this method's works of separation did worse than predicting no change. They are those of ideal, clean faces, and can be many times the measured ones, above all on diamond, SiC and nitrides. Our DFT code often warns that a k-mesh, which is shifted off Γ, lacks the crystal's symmetry. For 107 bulk crystals with that warning, the HSE06 gaps were within 0.1 eV of VASP's. Its effect on the slabs is untested.", "warnings": ["Nothing tests whether the two crystals would react, or whether this interface could be grown. Other faces, endings or oxygen contents can give very different values."], "substrate": {"formula": "InP", "space_group": "F-43m", "lattice_lengths_A": [5.886, 5.886, 5.886], "face": "(110)", "cells_in_the_ending": 1, "outer_planes_before_relaxing": "InP, InP at 2.1 Å", "hse06_gap_eV": 1.38, "spin_orbit_coupling_included": true, "bare_ionisation_energy_eV": 5.62, "bare_electron_affinity_eV": 4.23}, "film": {"formula": "CoSi", "space_group": "P2_13", "lattice_lengths_A": [4.376, 4.376, 4.376], "face": "(110)", "cells_in_the_ending": 1, "outer_planes_before_relaxing": "Si, CoSi at 0.6 Å, Co₂ at 1.4 Å, CoSi at 2.1 Å", "bare_work_function_eV": 4.93}, "fit": "1 cell of CoSi(110) on 1 of InP(110), with [001] along [1-10], in 24.5 Å² and 54 atoms; the film is strained by −4.9% and −4.9% in the plane and +4.4% along its normal", "values": {"electron_barrier_eV": 0.21, "hole_barrier_eV": 1.17, "work_of_separation_J_per_m2": 1.49, "shortest_distance_across_A": 2.21, "interface_dipole_eV": 0.49}, "standard_errors": {}, "definitions": {"electron_barrier_eV": "The substrate's conduction edge less the Fermi level.", "hole_barrier_eV": "The Fermi level less the substrate's valence edge.", "work_of_separation_J_per_m2": "The energy to part the interface into two relaxed slabs, with the film still strained.", "shortest_distance_across_A": "The shortest distance between an atom of the substrate and one of the film.", "interface_dipole_eV": "How far joining raises the film's levels against the substrate's, from where a common vacuum level puts them."}, "search": ["the learned potential PET-MAD, with D3's dispersion, relaxed 32 placings, and has a work of separation of 1.59 J/m² for this one", "InP ends, before relaxing and in one cell of its face, in InP, InP at 2.1 Å", "CoSi ends, before relaxing and in one cell of its face, in Si, CoSi at 0.6 Å, Co₂ at 1.4 Å, CoSi at 2.1 Å"], "other_endings": [], "bonding": "shortest distance across 2.21 Å (Si–P, the film's atom first); contacts within 1.17 times their covalent radii and 0.7 Å of both atoms' shortest: Si–P 4.1 per nm² at 2.21 Å, Co–P 4.1 per nm² at 2.32 Å, Co–In 4.1 per nm² at 2.56 Å, Si–In 8.2 per nm² at 2.85 Å", "structure": {"cell_A": [[4.162, 0.0, 0.0], [0.0, 5.886, 0.0], [0.0, 0.0, 48.0]], "symbols": "In P In P In P In P In P In P In P In P In P In P In P Si Co Si Co Co Co Si Si Si Co Si Co Co Co Si Si Si Co Si Co Co Co Si Si Si Co Si Co Co Co Si Si", "substrate_atoms": 22, "positions_from_the_learned_potential_A": [[4.16, 5.47, 7.26], [2.08, 4.23, 6.59], [2.08, 2.93, 8.81], [0.0, 1.47, 8.91], [0.0, 5.87, 11.01], [2.08, 4.38, 10.95], [2.08, 2.94, 13.05], [0.0, 1.47, 13.05], [0.0, 0.0, 15.14], [2.08, 4.41, 15.14], [2.08, 2.94, 17.22], [0.0, 1.47, 17.22], [0.0, 0.0, 19.3], [2.08, 4.41, 19.3], [2.08, 2.94, 21.38], [0.0, 1.47, 21.38], [0.0, 5.88, 23.45], [2.09, 4.43, 23.44], [2.05, 2.97, 25.5], [4.13, 1.5, 25.51], [0.41, 0.64, 27.83], [1.76, 4.27, 27.65], [1.24, 5.26, 41.41], [3.33, 5.82, 40.79], [0.4, 1.75, 40.91], [2.44, 2.2, 40.15], [0.37, 3.75, 39.93], [1.22, 0.17, 39.22], [2.49, 4.25, 39.34], [3.28, 0.78, 38.65], [1.2, 2.28, 38.29], [3.3, 2.87, 37.63], [0.41, 4.65, 37.7], [2.44, 5.19, 37.0], [0.37, 0.8, 36.73], [1.22, 3.13, 36.09], [2.49, 1.34, 36.04], [3.28, 3.74, 35.47], [1.2, 5.21, 35.08], [3.31, 5.81, 34.46], [0.41, 1.72, 34.5], [2.45, 2.26, 33.81], [0.37, 3.75, 33.54], [1.22, 0.19, 32.92], [2.49, 4.29, 32.85], [3.28, 0.79, 32.28], [1.21, 2.28, 31.87], [3.31, 2.87, 31.25], [0.43, 4.67, 31.25], [2.46, 5.2, 30.71], [0.37, 0.83, 30.38], [1.23, 3.14, 29.6], [2.5, 1.31, 29.69], [3.35, 3.87, 29.13]], "relaxed_positions_A": [[4.16, 5.47, 7.26], [2.08, 4.23, 6.59], [2.08, 2.93, 8.81], [0.0, 1.47, 8.91], [0.0, 5.87, 11.01], [2.08, 4.38, 10.95], [2.08, 2.94, 13.05], [0.0, 1.47, 13.05], [0.0, 0.0, 15.14], [2.08, 4.41, 15.14], [2.08, 2.94, 17.22], [0.0, 1.47, 17.22], [0.0, 0.0, 19.3], [2.08, 4.41, 19.3], [2.08, 2.94, 21.38], [0.0, 1.47, 21.38], [-0.0, 5.88, 23.46], [2.08, 4.44, 23.43], [2.02, 2.98, 25.49], [4.1, 1.5, 25.51], [0.41, 0.68, 27.85], [1.78, 4.3, 27.65], [1.25, 5.24, 41.48], [3.34, 5.8, 40.86], [0.41, 1.73, 40.99], [2.45, 2.18, 40.22], [0.38, 3.73, 40.0], [1.24, 0.15, 39.29], [2.51, 4.23, 39.42], [3.3, 0.76, 38.73], [1.21, 2.26, 38.36], [3.32, 2.85, 37.71], [0.42, 4.63, 37.78], [2.45, 5.17, 37.07], [0.38, 0.79, 36.8], [1.24, 3.11, 36.17], [2.51, 1.32, 36.11], [3.3, 3.72, 35.54], [1.22, 5.19, 35.16], [3.32, 5.8, 34.5], [0.42, 1.71, 34.55], [2.46, 2.25, 33.88], [0.37, 3.75, 33.57], [1.23, 0.18, 32.96], [2.51, 4.28, 32.88], [3.29, 0.79, 32.32], [1.23, 2.28, 31.9], [3.32, 2.87, 31.25], [0.44, 4.67, 31.28], [2.47, 5.18, 30.72], [0.36, 0.83, 30.41], [1.24, 3.14, 29.58], [2.5, 1.3, 29.71], [3.36, 3.85, 29.14]], "largest_force_eV_per_A": 0.008}, "run_times": ["structure search with the learned potential PET-MAD and D3 (54 atoms): 103 s on 16 vCPUs (AMD EPYC).", "r²SCAN+rVV10 potentials and edges of a bulk crystal in our DFT code (2 atoms): 13 s on 16 vCPUs (Intel Xeon).", "HSE06 band edges of a bulk crystal in our DFT code (2 atoms): 19 s on 16 vCPUs (Intel Xeon).", "r²SCAN+rVV10 relaxation of a slab in our DFT code, 3 runs (22 to 54 atoms): 31 to 101 s each on 16 vCPUs (AMD EPYC).", "r²SCAN+rVV10 single point of a slab in our DFT code, 3 runs (22 to 54 atoms): 26 to 84 s each on 16 vCPUs (AMD EPYC, Intel Xeon)."]}